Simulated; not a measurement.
{"formula": "SrHf(PO4)2", "space_group": "C2/c", "property": "effective masses", "method": {"name": "r²SCAN without spin–orbit coupling or phonons, as the bare bands' conductivity masses, averaged over each edge's carriers at 300 K", "program": "The DFT code and BoltzTraP2 26.3.1"}, "notes": ["A carrier's mass is the harmonic mean over directions.", "The distance to the next band is the least at one k-point, among the states within 0.1 eV of the edge.", "Coordinates of k are in the reciprocal axes of the conventional cell.", "The remaining notes are on the crystal's structure and ground state.", "The gap in r²SCAN is typically 20 to 30% too narrow, by our tests."], "caution": "Some of these results are doubtful; see the notes after them.", "structure": {"cell": {"a": 16.957, "b": 5.293, "c": 8.345, "beta": 117.28}, "sites": [["Sr", "4e", 0, 0.6737, 0.25], ["Hf", "4c", 0.25, 0.25, 0], ["P", "8f", 0.1373, 0.2358, 0.2508], ["O", "8f", 0.0463, 0.2835, 0.0981], ["O", "8f", 0.1403, 0.0198, 0.8451], ["O", "8f", 0.1602, 0.4532, 0.3913], ["O", "8f", 0.2116, 0.2273, 0.1951]], "relaxed_in": "r²SCAN", "starting_structure": "a guess, made by putting other elements into another crystal's structure, and relaxing or resizing it with learned potentials"}, "values": {"electron_mass_mₑ": 3.4, "electron_masses_by_direction_mₑ": {"along b": 1.6, "at 9° from the normal to the ab plane": 6.8, "at 9° from a": 8.0}, "electron_density_of_states_mass_mₑ": 4.2, "effective_density_of_conduction_states_at_300_K_per_cm3": 2.2e+20, "conduction_bottom_at": "zone-boundary point k = (1, 0, 0)", "distance_to_the_next_conduction_band_eV": 0.0, "hole_mass_mₑ": 6.1, "hole_masses_by_direction_mₑ": {"along b": 3.3, "at 12° from the normal to the ab plane": 7.0, "at 12° from a": 23}, "hole_density_of_states_mass_mₑ": 8.7, "effective_density_of_valence_states_at_300_K_per_cm3": 6.4e+20, "valence_top_at": "zone-boundary point k = (1, 0, 0)", "distance_to_the_next_valence_band_eV": 0.0}, "ground_state": {"method": "r²SCAN", "program": "dft", "energy_above_hull_meV_per_atom": 4, "magnetic_order": "none"}, "notes_on_the_results": {"notes": ["The remaining notes are on the crystal's structure and ground state.", "Learned potentials relaxed some other structures of this formula and put them higher, and DFT didn't calculate them, so one may still be lower."], "on_the_method": {"known_error": "We have no test on bands as narrow as its electrons' and holes', whose masses depend strongly on the functional, and whose real carriers often hop as small polarons."}}, "run_times": {"this_property": ["r²SCAN single point with band energies, 5 runs (24 atoms, 36 k-points): from 12 s (bands at 50 k-points) to 26 s (bands at 320 k-points) on 16 vCPUs (AMD EPYC), summing to 1.8 min.", "r²SCAN single point with band energies (24 atoms, 36 k-points, bands at 12 k-points): 17 s on 4 vCPUs (AMD EPYC).", "BoltzTraP2, band interpolation and Boltzmann transport (24 atoms, 13 bands, 578 irreducible k-points): 29 s on 4 vCPUs (AMD EPYC).", "Together these used 32 vCPU-minutes."]}}